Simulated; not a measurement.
{"series": "The ideal strength of C11b MoSi2 in tension along [1 0 0], by pressure", "what_changes": "the hydrostatic pressure", "about": "These values are gathered from the members' own records, and the series may have further members that aren't given here. A pair of members is compared in the methods that have both. The methods disagree on it if two put it in opposite orders, each by more than any stated margin, and it's otherwise too close to tell if one is within that margin. Signs are counted likewise. A percentage is null where the mean size is within the margin. Agreement between methods doesn't show that they're right.", "quantities": [{"quantity": "the peak stress, in GPa", "methods_and_checks": [{"for": ["-2 GPa", "4 GPa", "8 GPa"], "about": "The ideal strength is the first peak of the true stress against the engineering strain, along a path that keeps the cell's periodicity and the symmetry that the load leaves. It is an upper bound for a crystal with no defects, and real ones usually fail far below it. Each functional followed its own path in VASP 6.6.1 (a patched build). Values of this sort haven't been checked against measurements."}, {"for": ["0 GPa"], "about": "The ideal strength is the first peak of the true stress against the engineering strain, along a path that keeps the cell's periodicity and the symmetry that the load leaves. It is an upper bound for a crystal with no defects, and real ones usually fail far below it. Each functional followed its own path in VASP 6.6.1 (a patched build). On the cases calculated so far, the main method missed its check against published measurements, most of them taken from abstracts or at second hand: the limit in tension should be at least the strength of the best whiskers, nanowires and sheets, and was 2.4 times that at the median of 31 axes. But it was over 10% below in 5, mostly fcc metals along [1 1 0], whose measurements are themselves doubtful. Over all, the order was right in 84% of the pairs whose measurements differ by over 30%."}], "members": [{"member": "-2 GPa", "note": "In r²SCAN the path becomes unstable at about 14.7% strain and 37.7 GPa, which is 96% of its highest stress, by a soft phonon at q = (0.5, 0.5, 0). Beyond that the crystal would leave this path. It may fail there, or turn into a less symmetric form that carries more, which wasn't followed.", "r2SCAN": 39.4, "PBEsol": 35.7, "RPBE": 33.2}, {"member": "0 GPa", "note": "In r²SCAN the path becomes unstable at about 14.7% strain and 38.8 GPa, which is 96% of its highest stress, by a soft phonon at q = (0.5, 0.5, 0). Beyond that the crystal would leave this path. It may fail there, or turn into a less symmetric form that carries more, which wasn't followed.", "r2SCAN": 40.5, "PBEsol": 36.6, "RPBE": 34.2}, {"member": "4 GPa", "note": "In r²SCAN the path becomes unstable at about 14.7% strain and 40.9 GPa, which is 96% of its highest stress, by a soft phonon at q = (0.5, 0.5, 0). Beyond that the crystal would leave this path. It may fail there, or turn into a less symmetric form that carries more, which wasn't followed.", "r2SCAN": 42.5, "PBEsol": 38.4, "RPBE": 36.2}, {"member": "8 GPa", "note": "In r²SCAN the path becomes unstable at about 14.7% strain and 42.6 GPa, which is 96% of its highest stress, by a soft phonon at q = (0.5, 0.5, 0). Beyond that the crystal would leave this path. It may fail there, or turn into a less symmetric form that carries more, which wasn't followed.", "r2SCAN": 44.2, "PBEsol": 40.1, "RPBE": 38.0}], "agreement": {"margin": 0.2, "all methods": {"on_each_member's_sign": {"agree": 4, "disagree": 0}, "on_each_pair's_order": {"agree": 6, "disagree": 0}}, "PBEsol against r2SCAN": {"on_each_member's_sign": {"agree": 4, "disagree": 0}, "on_each_pair's_order": {"agree": 6, "disagree": 0}, "mean_difference": -3.95, "mean_absolute_difference_as_percent_of_the_mean_size": 9.5, "mean_absolute_difference_in_changes_between_members_as_percent_of_their_mean_size": 8.5}, "RPBE against r2SCAN": {"on_each_member's_sign": {"agree": 4, "disagree": 0}, "on_each_pair's_order": {"agree": 6, "disagree": 0}, "mean_difference": -6.25, "mean_absolute_difference_as_percent_of_the_mean_size": 15.0, "mean_absolute_difference_in_changes_between_members_as_percent_of_their_mean_size": 2.4}}}, {"quantity": "the strain at the peak, in per cent", "methods_and_checks": [{"for": ["-2 GPa", "4 GPa", "8 GPa"], "about": "The ideal strength is the first peak of the true stress against the engineering strain, along a path that keeps the cell's periodicity and the symmetry that the load leaves. It is an upper bound for a crystal with no defects, and real ones usually fail far below it. Each functional followed its own path in VASP 6.6.1 (a patched build). Values of this sort haven't been checked against measurements."}, {"for": ["0 GPa"], "about": "The ideal strength is the first peak of the true stress against the engineering strain, along a path that keeps the cell's periodicity and the symmetry that the load leaves. It is an upper bound for a crystal with no defects, and real ones usually fail far below it. Each functional followed its own path in VASP 6.6.1 (a patched build). On the cases calculated so far, the main method missed its check against published measurements, most of them taken from abstracts or at second hand: the limit in tension should be at least the strength of the best whiskers, nanowires and sheets, and was 2.4 times that at the median of 31 axes. But it was over 10% below in 5, mostly fcc metals along [1 1 0], whose measurements are themselves doubtful. Over all, the order was right in 84% of the pairs whose measurements differ by over 30%."}], "members": [{"member": "-2 GPa", "note": "In r²SCAN the path becomes unstable at about 14.7% strain and 37.7 GPa, which is 96% of its highest stress, by a soft phonon at q = (0.5, 0.5, 0). Beyond that the crystal would leave this path. It may fail there, or turn into a less symmetric form that carries more, which wasn't followed.", "r2SCAN": 16.6, "PBEsol": 15.0, "RPBE": 15.0}, {"member": "0 GPa", "note": "In r²SCAN the path becomes unstable at about 14.7% strain and 38.8 GPa, which is 96% of its highest stress, by a soft phonon at q = (0.5, 0.5, 0). Beyond that the crystal would leave this path. It may fail there, or turn into a less symmetric form that carries more, which wasn't followed.", "r2SCAN": 16.4, "PBEsol": 15.0, "RPBE": 15.0}, {"member": "4 GPa", "note": "In r²SCAN the path becomes unstable at about 14.7% strain and 40.9 GPa, which is 96% of its highest stress, by a soft phonon at q = (0.5, 0.5, 0). Beyond that the crystal would leave this path. It may fail there, or turn into a less symmetric form that carries more, which wasn't followed.", "r2SCAN": 16.2, "PBEsol": 15.0, "RPBE": 15.0}, {"member": "8 GPa", "note": "In r²SCAN the path becomes unstable at about 14.7% strain and 42.6 GPa, which is 96% of its highest stress, by a soft phonon at q = (0.5, 0.5, 0). Beyond that the crystal would leave this path. It may fail there, or turn into a less symmetric form that carries more, which wasn't followed.", "r2SCAN": 16.0, "PBEsol": 15.0, "RPBE": 15.0}], "agreement": {"margin": 2.0, "all methods": {"on_each_member's_sign": {"agree": 4, "disagree": 0}, "on_each_pair's_order": {"agree": 0, "disagree": 0, "too_close_to_tell": 6}}, "PBEsol against r2SCAN": {"on_each_member's_sign": {"agree": 4, "disagree": 0}, "on_each_pair's_order": {"agree": 0, "disagree": 0, "too_close_to_tell": 6}, "mean_difference": -1.3, "mean_absolute_difference_as_percent_of_the_mean_size": 8.0, "mean_absolute_difference_in_changes_between_members_as_percent_of_their_mean_size": null}, "RPBE against r2SCAN": {"on_each_member's_sign": {"agree": 4, "disagree": 0}, "on_each_pair's_order": {"agree": 0, "disagree": 0, "too_close_to_tell": 6}, "mean_difference": -1.3, "mean_absolute_difference_as_percent_of_the_mean_size": 8.0, "mean_absolute_difference_in_changes_between_members_as_percent_of_their_mean_size": null}}}]}